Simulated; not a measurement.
{"subject": "Diffusion of the Co vacancy along the Σ3 (112)[1-10] symmetric tilt boundary of CoSi2 (fluorite)", "series": ["Vacancies, alone or with a guest, diffusing along the Σ3 (112)[1-10] symmetric tilt boundary of CoSi2 (fluorite), in which the moving element changes", "Diffusion of the Co vacancy along grain boundaries of CoSi2 (fluorite), in which the boundary changes"], "method": "Plane-wave PAW r²SCAN in our DFT code, at a cutoff of 510 eV, with no spin–orbit coupling, zero-point energy, tunnelling or entropy. The periodic cell has 198 sites and one defect, 9.2 Å from its images. Its size is fixed, as are the atoms at its second boundary, 12.1 Å away. The perfect crystal's cell has 96 sites, and meshes that are about as dense. A learned potential proposed the defect's forms and the hops between them, some of several atoms at once, within about 4.5 Å of the boundary. An optimiser of ours then relaxed on r²SCAN's forces the forms that might be lowest, and the forms and saddles of the lowest routes, aiming at 0.03 eV/Å, on 4 k-points and with a Gaussian smearing of 0.25 eV. Those runs had no spin. Each relaxed hop was traced from end to end, in steps that move no atom by more than about 1 Å, so a short one may have no points but its ends and its top. No frequencies were calculated. Each energy is a single point on 24 k-points, with a search for lower electronic states, extrapolated from a smearing of 0.15 eV. There the program solves a few k-points and interpolates to the rest, and the search's trials take a coarser mesh. The other methods are such single points on r²SCAN's deciding structures, on 24 k-points, scaled to their own volume of CoSi2: PBEsol (390 eV, lengths × 0.9993) and RPBE (390 eV, lengths × 1.0144). Lengths, charges and moments are r²SCAN's. A route is a chain of hops that carries the defect on without end, at least partly along the named direction, and its migration barrier is its highest point over that defect's lowest form. Either element could hop into the vacancy, making antisites near it (up to three in the search's starts), so the defect is any such group that lacks one Co atom, and it travels whole. Routes that need a second vacancy are left out. The clean boundary has the crystal's composition, and a strongly bound defect may mean that a real one doesn't. Each migration barrier counts from the lowest state in its own cell, so where the boundary binds the mover it can have a higher one than the crystal and still carry more.", "known_errors": "In random cases without a gap, a second search, twice as hard and on another potential, changed the easiest direction's value by 0.03 eV on average (2% of the mean value), and by over 0.1 eV in 4 of 32, and the other direction's by 0.02 eV on average (1% of the mean value), and by over 0.1 eV in 3 of 32. In tests, mostly of metals' grain boundaries, a new search in a cell of about twice the area changed the easiest direction's value by 0.15 eV on average (8% of the mean value), and by over 0.1 eV in 7 of 12, and the other direction's by 0.13 eV on average (6% of the mean value), and by over 0.1 eV in 3 of 11. One ordered boundary or interface at 0 K isn't a real one, which is more disordered and has many routes. ", "lab_check": "Too few measurements could be compared to pass or fail our migration barriers in conducting compounds. The mean error of r²SCAN was 1.56 eV for 3 loosely measured activation energies of guests in films of TiN (205% of their size, with all of ours too high). Such measurements disagree widely, and a film may have open gaps between its grains.", "clean_boundary": {"method": "r²SCAN", "crystal": "fluorite", "sigma": 3, "disorientation_deg": 60.0, "energy_J_m2": 0.712, "excess_volume_A": 0.14, "roomiest_hole_radius_A": 2.33, "roomiest_hole_radius_in_the_bulk_A": 2.3, "repeat_in_coincidence_cells": 1, "found_by": "A search of 869 trials on interatomic potentials, ranked by the learned PET-MAD, varied the grains' slide, the boundary's number of atoms and its repeat, at the crystal's composition. r²SCAN relaxed the lowest candidates, and this is the lowest of those that ended soundly, or the simplest that ties with it."}, "in_the_perfect_crystal": [{"defect": "the Co vacancy", "searched": {"PET-OMAT": {"starts": 76, "forms": 35, "paths": 218}, "r²SCAN": {"forms": 7, "paths": 2, "further_tops_looked_at": 4}}, "forms": [{"form": "A", "emptiest_Co_site_before_it_was_emptied": {"neighbours_A": {"Si": [2.3, 2.3, 2.3, 2.3, 2.3, 2.3, 2.3, 2.3]}, "next_atom_beyond_those_A": 3.76, "Voronoi_volume_A3": 10.6}, "nearest_atom_to_that_site_now_A": 2.27, "over_the_lowest_form_eV": {"r²SCAN": 0.0}}, {"form": "B", "emptiest_Co_site_before_it_was_emptied": {"neighbours_A": {"Si": [2.3, 2.3, 2.3, 2.3, 2.3, 2.3, 2.3, 2.3]}, "next_atom_beyond_those_A": 3.76, "Voronoi_volume_A3": 10.6}, "nearest_atom_to_that_site_now_A": 2.27, "host_atoms_well_off_their_sites": 1, "over_the_lowest_form_eV": {"r²SCAN": 1.42}}, {"form": "C", "antisites": ["Si on Co, 4.4 Å from the empty site"], "element_of_the_empty_site": "Si", "emptiest_Si_site_before_it_was_emptied": {"neighbours_A": {"Co": [2.3, 2.3, 2.3, 2.3], "Si": [2.66, 2.66, 2.66, 2.66, 2.66, 2.66]}, "next_atom_beyond_those_A": 3.76, "Voronoi_volume_A3": 13.5}, "nearest_atom_to_that_site_now_A": 2.15, "over_the_lowest_form_eV": {"r²SCAN": 2.16}}, {"form": "D", "antisites": ["Co on Si, 2.3 Å from the empty site", "Si on Co, 3.8 Å from the empty site"], "element_of_the_empty_site": "Co", "emptiest_Co_site_before_it_was_emptied": {"neighbours_A": {"Si": [2.3, 2.3, 2.3, 2.3, 2.3, 2.3, 2.3, 2.3]}, "next_atom_beyond_those_A": 3.76, "Voronoi_volume_A3": 10.6}, "nearest_atom_to_that_site_now_A": 1.95, "over_the_lowest_form_eV": {"r²SCAN": 2.42}}, {"form": "E", "antisites": ["Si on Co, 3.8 Å from the empty site"], "atoms_between_sites": ["Co"], "element_of_the_empty_site": "Co", "emptiest_Co_site_before_it_was_emptied": {"neighbours_A": {"Si": [2.3, 2.3, 2.3, 2.3, 2.3, 2.3, 2.3, 2.3]}, "next_atom_beyond_those_A": 3.76, "Voronoi_volume_A3": 10.6}, "nearest_atom_to_that_site_now_A": 2.16, "host_atoms_well_off_their_sites": 1, "over_the_lowest_form_eV": {"r²SCAN": 2.59}}, {"form": "F", "antisites": ["Si on Co, 2.3 Å from the empty site", "Si on Co, 2.3 Å from the empty site"], "atoms_between_sites": ["Co"], "element_of_the_empty_site": "Si", "emptiest_Si_site_before_it_was_emptied": {"neighbours_A": {"Co": [2.3, 2.3, 2.3, 2.3], "Si": [2.66, 2.66, 2.66, 2.66, 2.66, 2.66]}, "next_atom_beyond_those_A": 3.76, "Voronoi_volume_A3": 13.5}, "nearest_atom_to_that_site_now_A": 1.96, "host_atoms_well_off_their_sites": 1, "over_the_lowest_form_eV": {"r²SCAN": 2.94}}, {"form": "G", "emptiest_Co_site_before_it_was_emptied": {"neighbours_A": {"Si": [2.3, 2.3, 2.3, 2.3, 2.3, 2.3, 2.3, 2.3]}, "next_atom_beyond_those_A": 3.76, "Voronoi_volume_A3": 10.6}, "nearest_atom_to_that_site_now_A": 2.26, "host_atoms_well_off_their_sites": 2, "over_the_lowest_form_eV": {"r²SCAN": 3.37}}], "main_hops": [{"hop": 1, "between_forms": ["A", "B"], "atoms_that_move_A": [["Co", 2.55]], "Co_at_the_top": {"neighbours_A": {"Si": [2.13, 2.14, 2.16, 2.17]}, "next_atom_beyond_those_A": 2.74, "Voronoi_volume_A3": 13.2, "Bader_charge_e": -0.87}, "top_over_its_two_ends_eV": {"r²SCAN": [2.63, 1.2]}, "top_over_the_lowest_form_eV": {"r²SCAN": 2.63}}], "lowest_route_in_any_direction": {"hops_in_a_repeat": 2, "repeat_A": 3.76, "highest_hop": 1, "migration_barrier_eV": {"r²SCAN": 2.63, "PBEsol": 2.56, "RPBE": 2.32}}}], "at_the_boundary": [{"defect": "the Co vacancy", "searched": {"PET-OMAT": {"starts": 792, "forms": 310, "paths": 661}, "r²SCAN": {"forms": 21, "paths": 15, "further_tops_looked_at": 7}}, "forms": [{"form": "A", "emptiest_Co_site_before_it_was_emptied": {"height_A": 1.15, "neighbours_A": {"Si": [2.26, 2.28, 2.29, 2.29, 2.31, 2.31, 2.31], "Co": [2.41]}, "next_atom_beyond_those_A": 3.0, "Voronoi_volume_A3": 10.6}, "nearest_atom_to_that_site_now_A": 2.11, "over_the_lowest_form_eV": {"r²SCAN": 0.0}}, {"form": "B", "emptiest_Co_site_before_it_was_emptied": {"height_A": 1.15, "neighbours_A": {"Si": [2.26, 2.28, 2.29, 2.29, 2.31, 2.31, 2.31], "Co": [2.41]}, "next_atom_beyond_those_A": 3.0, "Voronoi_volume_A3": 10.6}, "nearest_atom_to_that_site_now_A": 2.14, "host_atoms_well_off_their_sites": 1, "over_the_lowest_form_eV": {"r²SCAN": 0.44}}, {"form": "C", "emptiest_Co_site_before_it_was_emptied": {"height_A": 1.15, "neighbours_A": {"Si": [2.26, 2.28, 2.29, 2.29, 2.31, 2.31, 2.31], "Co": [2.41]}, "next_atom_beyond_those_A": 3.0, "Voronoi_volume_A3": 10.6}, "nearest_atom_to_that_site_now_A": 2.24, "host_atoms_well_off_their_sites": 2, "over_the_lowest_form_eV": {"r²SCAN": 0.79}}, {"form": "D", "emptiest_Co_site_before_it_was_emptied": {"height_A": 1.19, "neighbours_A": {"Si": [2.29, 2.32, 2.32, 2.32, 2.36, 2.36, 2.37, 2.73], "Co": [2.41]}, "next_atom_beyond_those_A": 3.75, "Voronoi_volume_A3": 11.1}, "nearest_atom_to_that_site_now_A": 2.13, "over_the_lowest_form_eV": {"r²SCAN": 0.89}}, {"form": "E", "emptiest_Co_site_before_it_was_emptied": {"height_A": 3.25, "neighbours_A": {"Si": [2.22, 2.29, 2.29, 2.3, 2.3, 2.32, 2.32, 2.34]}, "next_atom_beyond_those_A": 3.7, "Voronoi_volume_A3": 10.5}, "nearest_atom_to_that_site_now_A": 1.98, "over_the_lowest_form_eV": {"r²SCAN": 0.92}}, {"form": "F", "emptiest_Co_site_before_it_was_emptied": {"height_A": 2.23, "neighbours_A": {"Si": [2.24, 2.24, 2.25, 2.29, 2.34, 2.34, 2.37, 2.4]}, "next_atom_beyond_those_A": 3.4, "Voronoi_volume_A3": 10.7}, "nearest_atom_to_that_site_now_A": 2.11, "over_the_lowest_form_eV": {"r²SCAN": 0.97}}, {"form": "G", "emptiest_Co_site_before_it_was_emptied": {"height_A": 3.25, "neighbours_A": {"Si": [2.22, 2.29, 2.29, 2.3, 2.3, 2.32, 2.32, 2.34]}, "next_atom_beyond_those_A": 3.7, "Voronoi_volume_A3": 10.5}, "nearest_atom_to_that_site_now_A": 2.1, "host_atoms_well_off_their_sites": 1, "over_the_lowest_form_eV": {"r²SCAN": 1.02}}, {"form": "H", "emptiest_Co_site_before_it_was_emptied": {"height_A": 2.23, "neighbours_A": {"Si": [2.24, 2.24, 2.25, 2.29, 2.34, 2.34, 2.37, 2.4]}, "next_atom_beyond_those_A": 3.4, "Voronoi_volume_A3": 10.7}, "nearest_atom_to_that_site_now_A": 2.1, "host_atoms_well_off_their_sites": 1, "over_the_lowest_form_eV": {"r²SCAN": 1.07}}, {"form": "I", "emptiest_Co_site_before_it_was_emptied": {"height_A": 0.14, "neighbours_A": {"Si": [2.32, 2.34, 2.34, 2.39, 2.4, 2.41, 2.41, 2.46]}, "next_atom_beyond_those_A": 3.4, "Voronoi_volume_A3": 12.4}, "nearest_atom_to_that_site_now_A": 2.11, "host_atoms_well_off_their_sites": 1, "over_the_lowest_form_eV": {"r²SCAN": 1.86}}, {"form": "J", "emptiest_Co_site_before_it_was_emptied": {"height_A": 2.23, "neighbours_A": {"Si": [2.24, 2.24, 2.25, 2.29, 2.34, 2.34, 2.37, 2.4]}, "next_atom_beyond_those_A": 3.4, "Voronoi_volume_A3": 10.7}, "nearest_atom_to_that_site_now_A": 2.11, "host_atoms_well_off_their_sites": 2, "over_the_lowest_form_eV": {"r²SCAN": 2.02}}, {"form": "K", "emptiest_Co_site_before_it_was_emptied": {"height_A": 2.23, "neighbours_A": {"Si": [2.24, 2.24, 2.25, 2.29, 2.34, 2.34, 2.37, 2.4]}, "next_atom_beyond_those_A": 3.4, "Voronoi_volume_A3": 10.7}, "nearest_atom_to_that_site_now_A": 2.17, "host_atoms_well_off_their_sites": 1, "over_the_lowest_form_eV": {"r²SCAN": 2.06}}, {"form": "L", "emptiest_Co_site_before_it_was_emptied": {"height_A": 2.23, "neighbours_A": {"Si": [2.24, 2.24, 2.25, 2.29, 2.34, 2.34, 2.37, 2.4]}, "next_atom_beyond_those_A": 3.4, "Voronoi_volume_A3": 10.7}, "nearest_atom_to_that_site_now_A": 2.17, "host_atoms_well_off_their_sites": 1, "over_the_lowest_form_eV": {"r²SCAN": 2.66}}], "main_hops": [{"hop": 1, "between_forms": ["A", "B"], "atoms_that_move_A": [["Co", 2.47]], "Co_at_the_top": {"height_A": 1.64, "neighbours_A": {"Si": [2.14, 2.17, 2.22, 2.24]}, "next_atom_beyond_those_A": 2.6, "Voronoi_volume_A3": 13.3, "Bader_charge_e": -0.61}, "top_over_its_two_ends_eV": {"r²SCAN": [1.68, 1.25]}, "top_over_the_lowest_form_eV": {"r²SCAN": 1.68}}, {"hop": 2, "between_forms": ["J", "I"], "atoms_that_move_A": [["Co", 2.48]], "Co_at_the_top": {"height_A": 1.05, "neighbours_A": {"Si": [2.11, 2.22, 2.38, 2.38, 2.43]}, "next_atom_beyond_those_A": 2.76, "Voronoi_volume_A3": 13.8, "Bader_charge_e": -0.52, "moment_muB": 0.57}, "top_over_its_two_ends_eV": {"r²SCAN": [1.48, 1.63]}, "top_over_the_lowest_form_eV": {"r²SCAN": 3.49}}, {"hop": 3, "between_forms": ["F", "L"], "atoms_that_move_A": [["Co", 2.29]], "Co_at_the_top": {"height_A": 0.67, "neighbours_A": {"Si": [2.13, 2.15, 2.24, 2.3], "Co": [2.47]}, "next_atom_beyond_those_A": 2.76, "Voronoi_volume_A3": 13.2, "Bader_charge_e": -0.57, "moment_muB": 0.95}, "top_over_its_two_ends_eV": {"r²SCAN": [2.59, 0.9]}, "top_over_the_lowest_form_eV": {"r²SCAN": 3.56}}, {"hop": 4, "between_forms": ["H", "J"], "atoms_that_move_A": [["Co", 2.38]], "Co_at_the_top": {"height_A": 0.83, "neighbours_A": {"Si": [2.15, 2.18, 2.27]}, "next_atom_beyond_those_A": 2.49, "Voronoi_volume_A3": 13.8, "Bader_charge_e": -0.59}, "top_over_its_two_ends_eV": {"r²SCAN": [2.55, 1.6]}, "top_over_the_lowest_form_eV": {"r²SCAN": 3.62}}, {"hop": 5, "between_forms": ["A", "K"], "atoms_that_move_A": [["Co", 2.43]], "Co_at_the_top": {"height_A": 1.31, "neighbours_A": {"Si": [2.11, 2.13, 2.15, 2.15]}, "next_atom_beyond_those_A": 2.72, "Voronoi_volume_A3": 13.1, "Bader_charge_e": -1.02}, "top_over_its_two_ends_eV": {"r²SCAN": [3.62, 1.56]}, "top_over_the_lowest_form_eV": {"r²SCAN": 3.62}}], "lowest_route_along_[1-10]": {"hops_in_a_repeat": 2, "repeat_A": {"[1-10]": 3.76, "[11-1]": 0.0}, "highest_hop": 1, "migration_barrier_eV": {"r²SCAN": 1.68, "PBEsol": 1.59, "RPBE": 1.45}}, "lowest_route_along_[11-1]": {"hops_in_a_repeat": 7, "repeat_A": {"[1-10]": 3.76, "[11-1]": 9.21}, "highest_hop": 5, "migration_barrier_eV": {"r²SCAN": 3.62, "PBEsol": 3.46, "RPBE": 3.2}}}], "result": {"in the perfect crystal": {"migration_barrier_eV": {"r²SCAN": 2.63, "PBEsol": 2.56, "RPBE": 2.32}}, "along [1-10]": {"migration_barrier_eV": {"r²SCAN": 1.68, "PBEsol": 1.59, "RPBE": 1.45}}, "along [11-1]": {"migration_barrier_eV": {"r²SCAN": 3.62, "PBEsol": 3.46, "RPBE": 3.2}}, "segregation_energy_eV_negative_if_bound": {"r²SCAN": -0.82, "PBEsol": -0.77, "RPBE": -0.71}, "easiest_top_over_the_lowest_state_in_the_perfect_crystal_eV": {"r²SCAN": 0.86, "PBEsol": 0.82, "RPBE": 0.74}, "easiest_direction_less_the_perfect_crystal_eV": {"r²SCAN": -0.94, "PBEsol": -0.97, "RPBE": -0.87}, "agreement": "The methods agree on the sign. In r²SCAN, PBEsol and RPBE the migration barrier is lower along the boundary. They span 0.10 eV, or 10% of the largest.", "with_the_segregation_energy_counted": {"about": "That difference plus the segregation energy is the change in the activation energy of the flux that this defect carries, while it's dilute and in equilibrium with the perfect crystal. A strongly bound one soon fills its sites, and then gains less. Another defect may carry more.", "easiest_direction_less_the_perfect_crystal_eV": {"r²SCAN": -1.77, "PBEsol": -1.74, "RPBE": -1.58}, "agreement": "The methods agree on the sign. In r²SCAN, PBEsol and RPBE that flux has a lower activation energy along the boundary. They span 0.19 eV, or 11% of the largest."}, "second_code": "On the same structures and the relaxations' k-points, r²SCAN gives the easiest route a migration barrier of 1.68 eV in our DFT code and 1.70 eV in VASP, 1% apart.", "log10_rates": {"about": "The common logarithm of (kT/h) exp(−E/kT), per second, with that migration barrier as E. The prefactor is assumed, and entropies and correlation are left out, so it may be off by a few powers of ten. It's for a defect that is already there.", "at_100_C": {"easiest direction": {"r²SCAN": -9.8, "PBEsol": -8.6, "RPBE": -6.7, "spread": 3.1}, "perfect crystal": {"r²SCAN": -22.6, "PBEsol": -21.7, "RPBE": -18.4, "spread": 4.2}}, "at_400_C": {"easiest direction": {"r²SCAN": 0.6, "PBEsol": 1.2, "RPBE": 2.3, "spread": 1.7}, "perfect crystal": {"r²SCAN": -6.5, "PBEsol": -6.0, "RPBE": -4.2, "spread": 2.3}}}}, "structures": {"of": "the Co vacancy, at the boundary, relaxed in r²SCAN", "cell_A": [[11.276, 0.0, 0.0], [0.0, 9.2068, 0.0], [0.0, 0.0, 24.1439]], "boundary_at_z_A": 12.07, "symbols": "Si Si Si Si Si Si Si Si Si Si Si Si Si Si Si Si Si Si Co Co Co Co Co Co Co Co Co Si Si Si Si Si Si Si Si Si Si Si Si Si Si Si Si Si Si Si Si Si Si Si Si Si Si Si Si Si Si Si Si Si Si Si Si Si Si Si Si Si Si Si Si Si Si Si Si Si Si Si Si Si Si Si Si Si Si Si Si Si Si Si Si Si Si Si Si Si Si Si Si Si Si Si Si Si Si Si Si Si Si Si Si Si Si Si Si Si Si Si Si Si Si Si Si Si Si Si Si Si Si Si Si Si Si Si Si Si Si Si Si Si Si Co Co Co Co Co Co Co Co Co Co Co Co Co Co Co Co Co Co Co Co Co Co Co Co Co Co Co Co Co Co Co Co Co Co Co Co Co Co Co Co Co Co Co Co Co Co Co Co Co Co Co Co Co Co Co Co", "lowest_form_A": [[0.94, 2.66, 0.97], [0.94, 7.25, 1.17], [0.94, 2.05, 22.77], [0.94, 6.71, 22.86], [2.82, 5.31, 23.99], [2.82, 0.88, 24.14], [4.7, 2.66, 0.97], [4.7, 7.25, 1.17], [4.7, 2.05, 22.77], [4.7, 6.71, 22.86], [6.58, 5.31, 23.99], [6.58, 0.88, 24.14], [8.46, 2.66, 0.97], [8.46, 7.25, 1.17], [8.46, 2.05, 22.77], [8.46, 6.71, 22.86], [10.34, 5.31, 23.99], [10.34, 0.88, 24.14], [0.94, 4.94, 1.14], [0.94, 4.34, 22.95], [2.82, 7.7, 24.0], [4.7, 4.94, 1.14], [4.7, 4.34, 22.95], [6.58, 7.7, 24.0], [8.46, 4.94, 1.14], [8.46, 4.34, 22.95], [10.34, 7.7, 24.0], [2.82, 8.72, 2.1], [2.82, 4.18, 2.21], [0.94, 1.14, 3.2], [0.94, 5.72, 3.27], [2.82, 2.63, 4.26], [2.82, 7.26, 4.35], [0.94, 8.79, 5.42], [0.94, 4.19, 5.44], [2.82, 1.13, 6.49], [2.82, 5.73, 6.51], [0.95, 2.65, 7.56], [0.94, 7.26, 7.6], [2.81, 8.79, 8.66], [2.82, 4.2, 8.7], [0.93, 1.11, 9.73], [0.92, 5.66, 9.78], [2.81, 7.2, 10.7], [2.82, 2.58, 10.85], [0.97, 4.02, 11.88], [0.96, 8.41, 12.03], [2.82, 6.36, 12.97], [2.82, 1.9, 13.25], [0.93, 0.45, 14.17], [0.95, 5.04, 14.25], [2.81, 8.09, 15.25], [2.82, 3.51, 15.25], [0.93, 6.58, 16.31], [0.93, 1.94, 16.43], [2.82, 0.42, 17.48], [2.82, 5.01, 17.49], [0.94, 8.09, 18.51], [0.94, 3.49, 18.55], [2.82, 6.55, 19.59], [2.82, 1.95, 19.68], [0.94, 0.42, 20.73], [0.94, 5.03, 20.73], [2.82, 8.09, 21.71], [2.82, 3.57, 21.83], [6.58, 8.72, 2.09], [6.58, 4.18, 2.21], [4.7, 1.14, 3.2], [4.7, 5.72, 3.27], [6.57, 2.63, 4.26], [6.58, 7.26, 4.35], [4.7, 8.79, 5.42], [4.7, 4.19, 5.44], [6.57, 1.12, 6.46], [6.57, 5.72, 6.51], [4.68, 2.65, 7.56], [4.69, 7.26, 7.6], [6.57, 8.8, 8.65], [6.58, 4.19, 8.67], [4.7, 1.11, 9.73], [4.71, 5.65, 9.77], [6.57, 7.18, 10.71], [6.56, 2.53, 10.81], [4.66, 4.01, 11.88], [4.67, 8.41, 12.03], [6.58, 6.51, 13.03], [6.63, 1.9, 13.25], [4.7, 0.45, 14.17], [4.68, 5.04, 14.25], [6.56, 8.03, 15.24], [6.58, 3.46, 15.34], [4.7, 6.58, 16.31], [4.7, 1.94, 16.43], [6.58, 0.4, 17.5], [6.56, 5.0, 17.47], [4.69, 8.09, 18.51], [4.69, 3.49, 18.55], [6.58, 6.54, 19.59], [6.57, 1.95, 19.68], [4.7, 0.42, 20.73], [4.69, 5.03, 20.73], [6.58, 8.09, 21.71], [6.58, 3.57, 21.83], [10.34, 8.72, 2.09], [10.34, 4.18, 2.21], [8.46, 1.14, 3.2], [8.46, 5.72, 3.27], [10.34, 2.63, 4.26], [10.33, 7.26, 4.35], [8.46, 8.79, 5.42], [8.46, 4.19, 5.42], [10.34, 1.12, 6.46], [10.34, 5.72, 6.51], [8.45, 2.67, 7.53], [8.45, 7.28, 7.62], [10.34, 8.8, 8.65], [10.33, 4.19, 8.67], [8.45, 1.14, 9.63], [8.45, 5.69, 9.74], [10.33, 7.18, 10.71], [10.34, 2.53, 10.81], [8.45, 3.84, 11.97], [8.45, 8.28, 12.09], [10.33, 6.51, 13.03], [10.28, 1.9, 13.25], [8.45, 0.42, 14.18], [8.45, 4.98, 14.25], [10.35, 8.03, 15.24], [10.32, 3.46, 15.34], [8.45, 6.55, 16.33], [8.45, 1.93, 16.42], [10.33, 0.4, 17.5], [10.34, 5.0, 17.47], [8.45, 8.08, 18.51], [8.46, 3.48, 18.57], [10.34, 6.54, 19.59], [10.33, 1.95, 19.68], [8.46, 0.42, 20.73], [8.46, 5.02, 20.73], [10.34, 8.09, 21.71], [10.34, 3.57, 21.83], [2.82, 1.85, 2.0], [0.94, 8.06, 3.25], [2.82, 4.95, 4.35], [0.94, 1.89, 5.37], [2.82, 8.04, 6.52], [0.94, 4.96, 7.62], [2.82, 1.9, 8.69], [0.92, 8.02, 9.81], [2.82, 4.93, 10.96], [0.93, 1.64, 12.02], [0.97, 7.33, 14.03], [2.82, 1.18, 15.31], [0.96, 4.25, 16.36], [2.82, 7.32, 17.4], [0.94, 1.18, 18.59], [2.82, 4.24, 19.66], [0.94, 7.32, 20.68], [2.82, 1.17, 21.91], [6.58, 1.85, 2.0], [4.7, 8.06, 3.25], [6.57, 4.94, 4.35], [4.69, 1.89, 5.37], [6.58, 8.03, 6.52], [4.69, 4.96, 7.62], [6.57, 1.9, 8.63], [4.7, 8.02, 9.81], [6.62, 4.89, 10.88], [4.7, 1.64, 12.01], [6.51, 4.21, 13.2], [4.66, 7.32, 14.03], [6.58, 1.12, 15.32], [4.67, 4.25, 16.36], [6.57, 7.31, 17.41], [4.7, 1.18, 18.59], [6.57, 4.24, 19.66], [4.7, 7.32, 20.68], [6.58, 1.17, 21.91], [10.34, 1.85, 2.0], [8.46, 8.05, 3.25], [10.34, 4.94, 4.35], [8.46, 1.89, 5.36], [10.33, 8.03, 6.52], [8.46, 4.98, 7.6], [10.34, 1.9, 8.63], [8.45, 8.08, 9.86], [10.29, 4.89, 10.87], [8.45, 1.44, 11.92], [10.4, 4.21, 13.2], [8.45, 7.3, 14.08], [10.33, 1.12, 15.32], [8.45, 4.23, 16.4], [10.34, 7.31, 17.41], [8.45, 1.18, 18.6], [10.34, 4.24, 19.66], [8.46, 7.31, 20.68], [10.34, 1.17, 21.91]], "top_of_the_easiest_route_A": [[0.94, 2.66, 0.97], [0.94, 7.25, 1.17], [0.94, 2.05, 22.77], [0.94, 6.71, 22.86], [2.82, 5.31, 23.99], [2.82, 0.88, 24.14], [4.7, 2.66, 0.97], [4.7, 7.25, 1.17], [4.7, 2.05, 22.77], [4.7, 6.71, 22.86], [6.58, 5.31, 23.99], [6.58, 0.88, 24.14], [8.46, 2.66, 0.97], [8.46, 7.25, 1.17], [8.46, 2.05, 22.77], [8.46, 6.71, 22.86], [10.34, 5.31, 23.99], [10.34, 0.88, 24.14], [0.94, 4.94, 1.14], [0.94, 4.34, 22.95], [2.82, 7.7, 24.0], [4.7, 4.94, 1.14], [4.7, 4.34, 22.95], [6.58, 7.7, 24.0], [8.46, 4.94, 1.14], [8.46, 4.34, 22.95], [10.34, 7.7, 24.0], [2.82, 8.72, 2.1], [2.82, 4.17, 2.22], [0.94, 1.12, 3.19], [0.93, 5.71, 3.27], [2.82, 2.62, 4.26], [2.81, 7.24, 4.35], [0.93, 8.77, 5.42], [0.93, 4.17, 5.43], [2.81, 1.1, 6.48], [2.82, 5.7, 6.53], [0.94, 2.62, 7.54], [0.93, 7.23, 7.59], [2.81, 8.76, 8.65], [2.79, 4.17, 8.71], [0.92, 1.08, 9.71], [0.9, 5.64, 9.76], [2.8, 7.18, 10.69], [2.78, 2.55, 10.82], [0.93, 3.97, 11.9], [0.94, 8.41, 12.02], [2.73, 6.41, 12.95], [2.78, 1.93, 13.27], [0.91, 0.46, 14.17], [0.94, 5.04, 14.27], [2.79, 8.09, 15.25], [2.76, 3.5, 15.26], [0.94, 6.59, 16.33], [0.91, 1.95, 16.45], [2.8, 0.42, 17.49], [2.86, 5.02, 17.46], [0.95, 8.1, 18.52], [0.95, 3.5, 18.57], [2.82, 6.55, 19.59], [2.82, 1.95, 19.68], [0.94, 0.42, 20.74], [0.96, 5.03, 20.73], [2.82, 8.1, 21.72], [2.82, 3.57, 21.82], [6.57, 8.72, 2.1], [6.58, 4.17, 2.22], [4.69, 1.13, 3.2], [4.69, 5.71, 3.27], [6.57, 2.62, 4.26], [6.57, 7.24, 4.35], [4.69, 8.78, 5.42], [4.69, 4.18, 5.46], [6.57, 1.1, 6.46], [6.56, 5.7, 6.52], [4.68, 2.62, 7.56], [4.69, 7.23, 7.58], [6.55, 8.76, 8.65], [6.56, 4.16, 8.74], [4.68, 1.06, 9.76], [4.69, 5.61, 9.82], [6.56, 7.14, 10.73], [6.58, 2.52, 10.79], [4.57, 4.0, 11.84], [4.68, 8.48, 11.98], [6.55, 6.51, 13.02], [6.66, 1.56, 13.02], [4.62, 0.47, 14.18], [4.5, 5.2, 14.2], [6.53, 8.12, 15.23], [6.74, 3.51, 15.52], [4.7, 6.6, 16.3], [4.65, 1.93, 16.42], [6.57, 0.45, 17.43], [6.56, 5.06, 17.48], [4.7, 8.11, 18.52], [4.71, 3.51, 18.5], [6.58, 6.57, 19.58], [6.57, 1.96, 19.68], [4.7, 0.43, 20.72], [4.7, 5.04, 20.74], [6.58, 8.1, 21.71], [6.58, 3.58, 21.82], [10.33, 8.72, 2.09], [10.34, 4.17, 2.22], [8.45, 1.13, 3.2], [8.45, 5.71, 3.27], [10.33, 2.61, 4.26], [10.33, 7.24, 4.35], [8.45, 8.77, 5.42], [8.44, 4.18, 5.45], [10.33, 1.1, 6.44], [10.31, 5.69, 6.53], [8.44, 2.63, 7.54], [8.44, 7.24, 7.61], [10.32, 8.76, 8.65], [10.32, 4.15, 8.68], [8.45, 1.09, 9.62], [8.43, 5.62, 9.81], [10.32, 7.14, 10.7], [10.35, 2.52, 10.77], [8.48, 3.85, 11.94], [8.42, 8.29, 12.07], [10.31, 6.54, 13.04], [10.3, 1.94, 13.26], [8.49, 0.42, 14.2], [8.49, 5.03, 14.28], [10.33, 8.04, 15.26], [10.36, 3.48, 15.37], [8.47, 6.6, 16.36], [8.47, 1.95, 16.43], [10.34, 0.42, 17.52], [10.38, 5.04, 17.51], [8.45, 8.1, 18.51], [8.47, 3.51, 18.59], [10.34, 6.56, 19.61], [10.33, 1.96, 19.68], [8.45, 0.43, 20.72], [8.45, 5.03, 20.73], [10.34, 8.1, 21.72], [10.34, 3.57, 21.84], [2.82, 1.85, 2.0], [0.93, 8.04, 3.25], [2.82, 4.93, 4.36], [0.94, 1.87, 5.36], [2.81, 8.01, 6.51], [0.93, 4.93, 7.61], [2.81, 1.86, 8.68], [0.91, 8.0, 9.8], [2.76, 4.92, 10.95], [0.93, 1.6, 12.01], [0.94, 7.34, 14.04], [2.77, 1.17, 15.33], [0.97, 4.27, 16.4], [2.83, 7.32, 17.41], [0.94, 1.2, 18.61], [2.85, 4.25, 19.64], [0.95, 7.32, 20.69], [2.82, 1.17, 21.91], [6.57, 1.85, 2.0], [4.69, 8.05, 3.25], [6.57, 4.93, 4.36], [4.69, 1.88, 5.37], [6.57, 8.0, 6.51], [4.7, 4.92, 7.66], [6.56, 1.86, 8.65], [4.69, 7.95, 9.79], [6.58, 4.83, 11.11], [4.67, 1.65, 12.02], [5.59, 3.39, 13.71], [4.65, 7.38, 14.0], [6.52, 1.26, 15.2], [4.7, 4.24, 16.21], [6.56, 7.36, 17.39], [4.7, 1.2, 18.57], [6.56, 4.26, 19.64], [4.7, 7.32, 20.68], [6.58, 1.17, 21.91], [10.34, 1.85, 2.0], [8.45, 8.05, 3.25], [10.32, 4.93, 4.36], [8.45, 1.87, 5.36], [10.32, 8.0, 6.51], [8.42, 4.94, 7.65], [10.34, 1.85, 8.61], [8.44, 8.01, 9.84], [10.31, 4.86, 10.87], [8.52, 1.43, 11.89], [10.34, 4.25, 13.26], [8.4, 7.3, 14.09], [10.31, 1.13, 15.34], [8.51, 4.3, 16.44], [10.35, 7.34, 17.43], [8.44, 1.2, 18.58], [10.35, 4.25, 19.68], [8.46, 7.32, 20.68], [10.33, 1.17, 21.91]]}, "run_times": ["search for forms and paths on the learned potential PET-OMAT (197 atoms): 7,426 s on 16 vCPUs (AMD EPYC).", "r²SCAN relaxations of forms, paths and saddles in our DFT code, 49 runs (95 to 197 atoms): 52 to 3,981 s each on 8 vCPUs (AMD EPYC, Intel Xeon).", "search for forms and paths on the learned potential PET-OMAT, 18 runs (95 to 197 atoms): 4 to 1,576 s each on 8 vCPUs (AMD EPYC, Intel Xeon).", "r²SCAN single point, with a search for lower electronic states, in our DFT code, 15 runs (197 atoms): 805 to 3,830 s each on 16 vCPUs (AMD EPYC, Intel Xeon).", "r²SCAN single point, with a search for lower electronic states, in our DFT code, in which at least one calculation stopped for want of memory, 2 runs (197 atoms): 1,696 to 3,265 s each on 16 vCPUs (Intel Xeon).", "r²SCAN single point, with a search for lower electronic states, in our DFT code, 3 runs (197 to 198 atoms): 42 to 68 s each on one H100.", "PBEsol stresses of the perfect crystal, for its lattice, in our DFT code (3 atoms): 6 s on 16 vCPUs (AMD EPYC).", "PBEsol single point, with a search for lower electronic states, in our DFT code, 3 runs (197 atoms): 333 to 447 s each on 16 vCPUs (AMD EPYC, Intel Xeon).", "PBEsol single point, with a search for lower electronic states, in our DFT code (197 atoms): 23 s on one H100.", "RPBE stresses of the perfect crystal, for its lattice, in our DFT code (3 atoms): 6 s on 16 vCPUs (AMD EPYC).", "RPBE single point, with a search for lower electronic states, in our DFT code (197 atoms): 23 s on one H100.", "RPBE single point, with a search for lower electronic states, in our DFT code, 3 runs (197 atoms): 400 to 754 s each on 16 vCPUs (AMD EPYC, Intel Xeon, Intel Xeon 6975P-C).", "PBEsol single point, with a search for lower electronic states, in our DFT code (198 atoms): 27 s on one H200.", "RPBE single point, with a search for lower electronic states, in our DFT code (198 atoms): 28 s on one H200.", "r²SCAN single point, with a search for lower electronic states, in our DFT code, 8 runs (95 to 96 atoms): 340 to 666 s each on 8 vCPUs (AMD EPYC).", "r²SCAN single point, with a search for lower electronic states, in our DFT code, in which at least one calculation stopped for want of memory (95 atoms): 644 s on 8 vCPUs (AMD EPYC).", "r²SCAN single point, with a search for lower electronic states, in our DFT code (95 atoms): 33 s on one H200.", "PBEsol single point, with a search for lower electronic states, in our DFT code, 3 runs (95 to 96 atoms): 149 to 234 s each on 8 vCPUs (AMD EPYC).", "RPBE single point, with a search for lower electronic states, in our DFT code, 3 runs (95 to 96 atoms): 137 to 205 s each on 8 vCPUs (AMD EPYC)."]}